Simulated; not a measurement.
{"material": "amorphous Si₇₅Ta₁₆Ti₉ oxynitride with 39% N", "family": "silicate, aluminate and oxynitride glasses", "design": {"Al": 0, "Mg": 0, "Sr": 0, "La": 0, "Y": 0, "Sc": 0, "Ta": 16, "Ti": 9, "nitrogen": 39}, "nominal_atomic_percent": {"Si": 27.37, "Ta": 5.84, "Ti": 3.28, "O": 38.74, "N": 24.77}, "method": "One small cell of this glass, which a learned potential quenched from the melt. r²SCAN in the DFT code relaxed the atoms without spin, in a cell whose volume the potential had set, and HSE06 was run on the result. A gap lies between a cell's highest filled and lowest empty levels at Γ, so tail and defect states count. The formation energy is from the elements' crystals and O₂ and N₂ molecules, with no correction. The quench is many orders of magnitude faster than any real melt's, and the glass has no hydrogen or pores, so a deposited film may be denser or lighter. This composition may crystallise, unmix or lose nitrogen when it is really melted.", "check_against_measurements": "None of these values has been checked against measurements.", "atoms_in_the_cell": {"N": 19, "O": 30, "Si": 20, "Ta": 5, "Ti": 3}, "shows_crystalline_order": false, "formation_energy_ev_per_atom": -2.141, "r2scan_gap_ev": 2.556, "hse06_gap_ev": 3.5, "relaxation": {"converged": true, "steps": 7, "energy_change_ev": -0.223, "largest_force_left_ev_per_angstrom": 0.026}, "structure_from_the_learned_potential": {"cubic_cell_side_angstrom": 10.091, "positions_angstrom": {"N": [[1.759, 4.674, 8.409], [8.212, 4.334, 5.434], [2.79, 6.519, 9.825], [2.374, 5.375, 4.747], [8.177, 9.272, 5.536], [4.066, 1.873, 7.787], [7.886, 8.114, 8.244], [3.647, 2.716, 4.914], [9.723, 8.633, 0.302], [4.255, 7.186, 4.101], [0.962, 3.692, 3.634], [4.132, 8.522, 1.571], [6.04, 6.325, 2.038], [3.807, 1.089, 0.76], [1.726, 2.893, 6.405], [4.7, 3.135, 9.93], [0.48, 9.791, 3.925], [3.677, 5.402, 2.14], [5.619, 4.743, 4.445]], "O": [[6.687, 1.446, 0.964], [5.348, 6.963, 9.001], [1.52, 9.85, 1.504], [7.739, 0.868, 7.453], [0.03, 6.504, 8.996], [4.564, 4.509, 7.596], [9.207, 1.963, 5.235], [7.12, 6.896, 4.699], [9.955, 9.77, 7.857], [2.418, 9.548, 9.418], [5.9, 9.174, 3.925], [8.667, 7.406, 2.638], [3.458, 6.889, 6.781], [8.374, 4.861, 2.609], [8.508, 2.175, 2.817], [1.908, 8.037, 5.19], [6.728, 3.224, 7.986], [6.682, 5.894, 6.989], [8.426, 9.919, 2.382], [2.476, 0.376, 6.014], [9.359, 1.279, 0.362], [6.368, 2.298, 5.308], [9.526, 3.051, 7.831], [5.234, 2.645, 2.725], [3.259, 9.733, 3.698], [1.709, 2.07, 9.088], [7.986, 6.453, 0.341], [5.882, 8.321, 6.559], [0.913, 4.966, 0.99], [1.222, 7.132, 2.618]], "Si": [[6.915, 5.44, 5.423], [5.179, 2.103, 1.186], [1.267, 5.692, 9.666], [7.75, 6.231, 1.955], [3.04, 9.681, 0.877], [8.412, 9.495, 7.254], [4.44, 8.688, 3.323], [6.417, 7.308, 7.752], [1.989, 9.579, 4.734], [2.151, 3.706, 4.949], [3.007, 6.853, 5.227], [8.885, 7.431, 9.494], [3.11, 1.848, 6.32], [8.203, 1.228, 1.519], [6.74, 8.427, 5.142], [5.16, 3.186, 8.271], [4.952, 5.813, 3.282], [5.255, 3.034, 4.361], [1.043, 3.232, 7.907], [3.401, 1.957, 9.404]], "Ta": [[7.97, 2.648, 6.659], [0.02, 8.591, 2.296], [4.49, 6.786, 0.717], [0.536, 0.046, 9.596], [1.825, 5.326, 2.682]], "Ti": [[8.904, 0.447, 4.238], [9.106, 3.674, 3.835], [3.373, 5.74, 8.129]]}}, "structure_relaxed_by_dft": {"cubic_cell_side_angstrom": 10.091, "positions_angstrom": {"N": [[1.76, 4.679, 8.424], [8.234, 4.325, 5.441], [2.796, 6.517, 9.873], [2.41, 5.383, 4.735], [8.161, 9.293, 5.527], [4.075, 1.864, 7.776], [7.871, 8.097, 8.233], [3.656, 2.722, 4.912], [9.704, 8.63, 0.306], [4.279, 7.196, 4.135], [0.948, 3.739, 3.648], [4.109, 8.507, 1.575], [6.022, 6.344, 2.044], [3.826, 1.059, 0.741], [1.743, 2.9, 6.413], [4.674, 3.12, 9.913], [0.491, 9.815, 3.959], [3.672, 5.419, 2.169], [5.632, 4.72, 4.44]], "O": [[6.691, 1.447, 0.942], [5.366, 6.931, 8.992], [1.492, 9.839, 1.51], [7.748, 0.872, 7.469], [0.042, 6.525, 8.992], [4.504, 4.472, 7.536], [9.219, 1.947, 5.245], [7.127, 6.887, 4.68], [9.931, 9.738, 7.88], [2.396, 9.54, 9.42], [5.93, 9.17, 3.882], [8.671, 7.427, 2.588], [3.45, 6.887, 6.81], [8.385, 4.905, 2.625], [8.476, 2.172, 2.836], [1.92, 8.043, 5.22], [6.713, 3.232, 7.956], [6.677, 5.877, 6.971], [8.444, 9.94, 2.39], [2.469, 0.383, 6.027], [9.349, 1.271, 0.366], [6.378, 2.278, 5.299], [9.545, 3.05, 7.832], [5.235, 2.624, 2.715], [3.283, 9.731, 3.72], [1.721, 2.072, 9.08], [7.983, 6.435, 0.333], [5.889, 8.308, 6.54], [0.9, 4.999, 1.002], [1.235, 7.188, 2.649]], "Si": [[6.93, 5.424, 5.406], [5.181, 2.102, 1.174], [1.262, 5.694, 9.673], [7.73, 6.245, 1.946], [3.013, 9.674, 0.876], [8.383, 9.495, 7.247], [4.455, 8.678, 3.326], [6.406, 7.286, 7.726], [2.006, 9.581, 4.755], [2.152, 3.717, 4.955], [3.019, 6.857, 5.25], [8.875, 7.42, 9.491], [3.118, 1.855, 6.312], [8.199, 1.248, 1.521], [6.744, 8.42, 5.121], [5.148, 3.178, 8.256], [4.954, 5.808, 3.305], [5.267, 3.008, 4.355], [1.063, 3.23, 7.909], [3.406, 1.926, 9.384]], "Ta": [[7.991, 2.661, 6.665], [0.015, 8.613, 2.32], [4.476, 6.77, 0.711], [0.518, 0.04, 9.589], [1.796, 5.356, 2.695]], "Ti": [[8.909, 0.481, 4.232], [9.102, 3.688, 3.82], [3.394, 5.723, 8.132]]}}, "run_times": ["a learned potential's quench at 7 K/ps in LAMMPS, 4 melts to a run, 4 runs (400 to 403 atoms): 3,741 to 3,841 s each on 4 vCPUs (AMD EPYC).", "a learned potential's quench of 6 small cells in LAMMPS (77 atoms): 201 s on 4 vCPUs (AMD EPYC).", "r²SCAN relaxation, 6 runs (77 to 82 atoms): 40 to 64 s each on 16 vCPUs (Intel Xeon).", "r²SCAN single point, 6 runs (77 to 82 atoms): 7 to 13 s each on 16 vCPUs (AMD EPYC, Intel Xeon).", "HSE06 single point, 6 runs (77 to 82 atoms): 18 to 29 s each on 16 vCPUs (Intel Xeon)."]}